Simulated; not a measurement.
{"formula": "BaS2O7", "space_group": "P-1", "property": "dielectric response", "method": {"name": "r²SCAN perturbation theory, at 0 K", "program": "dft", "known_error": "In our tests against measurements, in r²SCAN, electronic permittivities of main-group and closed-shell compounds were typically 4% too high (65 crystals), and static ones under 20 were 4% off (85, mostly measured at room temperature)."}, "notes": ["The indices and the reflectance, at normal incidence, hold well below the gap and above the vibrations, and the polarisability is by Clausius and Mossotti's relation. A single permittivity is a mean over directions, and the single index and the reflectance follow from the mean electronic permittivity. The principal indices are listed lowest first, and the birefringence is their spread.", "Tensors have x along a and y in the plane of a and b, and a Born tensor is that of the atom at its site's listed position, with a row for each direction of the field. An element's sites are numbered in the structure's order.", "The listed frequencies are harmonic, at Γ and transverse, with each degenerate set given once. Stability away from Γ wasn't calculated.", "The remaining notes are on the crystal's structure and ground state.", "The gap in r²SCAN is typically 20 to 30% too narrow, by our tests."], "caution": "The crystal's structure or ground state is in some doubt; see the notes after the results.", "structure": {"cell": {"a": 5.202, "b": 8.038, "c": 10.257, "alpha": 99.65, "beta": 103.44, "gamma": 108.95}, "sites": [["Ba", "1a", 0, 0, 0], ["Ba", "1h", 0.5, 0.5, 0.5], ["S", "2i", -0.007, 0.6942, 0.2783], ["S", "2i", 0.1703, 0.6917, 0.7803], ["O", "2i", 0.0018, 0.8039, 0.18], ["O", "2i", 0.195, 0.2939, 0.6408], ["O", "2i", -0.1075, 0.7036, 0.7744], ["O", "2i", 0.1736, 0.5161, 0.8345], ["O", "2i", 0.2658, 0.6976, 0.3536], ["O", "2i", 0.2116, 0.6646, 0.6448], ["O", "2i", 0.3993, 0.8399, 0.8903]], "relaxed_in": "r²SCAN", "starting_structure": "a guess, made by putting other elements into another crystal's structure, and relaxing or resizing it with learned potentials"}, "values": {"static_permittivity": 5.98, "electronic_permittivity": 2.12, "ionic_permittivity": 3.86, "refractive_index": 1.46, "principal_refractive_indices": [1.445, 1.457, 1.467], "birefringence": 0.022, "reflectance_below_the_gap": 0.035, "electronic_polarisability_Å3_per_formula_unit": 12.4, "static_permittivity_tensor": [[6.27, 0.4, 0.68], [0.4, 5.85, 1.4], [0.68, 1.4, 5.82]], "electronic_permittivity_tensor": [[2.11, -0.03, -0.01], [-0.03, 2.14, -0.01], [-0.01, -0.01, 2.11]], "born_charges_e": [{"site": "Ba1", "mean": 2.83, "tensor": [[2.57, -0.16, -0.16], [-0.03, 3.05, -0.16], [0.03, -0.03, 2.86]]}, {"site": "Ba2", "mean": 2.67, "tensor": [[3.07, -0.03, 0.13], [-0.01, 1.97, -0.25], [-0.11, -0.48, 2.97]]}, {"site": "S1", "mean": 3.39, "tensor": [[3.23, -0.18, -0.15], [-0.05, 3.81, -0.18], [-0.03, -0.49, 3.14]]}, {"site": "S2", "mean": 3.28, "tensor": [[3.23, 0, -0.02], [-0.33, 3.47, 0.16], [-0.13, 0.65, 3.15]]}, {"site": "O1", "mean": -1.48, "tensor": [[-0.79, 0.06, 0.01], [0.04, -2.13, 1.15], [-0.01, 0.93, -1.52]]}, {"site": "O2", "mean": -1.24, "tensor": [[-1.6, -0.24, 0.57], [-0.13, -0.96, 0.16], [0.6, 0.3, -1.16]]}, {"site": "O3", "mean": -1.38, "tensor": [[-1.99, 0.15, -0.03], [0.34, -0.95, -0.27], [0.03, -0.32, -1.19]]}, {"site": "O4", "mean": -1.45, "tensor": [[-0.75, 0.27, -0.02], [0.27, -2.58, -0.28], [0.01, -0.35, -1.01]]}, {"site": "O5", "mean": -1.23, "tensor": [[-1.58, 0.3, -0.5], [0.17, -0.98, 0.16], [-0.57, 0.3, -1.13]]}, {"site": "O6", "mean": -1.25, "tensor": [[-1.24, 0, 0.49], [0.03, -0.82, 0.01], [0.51, -0.06, -1.69]]}, {"site": "O7", "mean": -1.4, "tensor": [[-1.33, -0.27, -0.33], [-0.32, -1.38, -0.72], [-0.38, -0.71, -1.5]]}], "infrared_active_frequencies_cm-1": [32, 49, 55, 77, 88, 99, 101, 123, 134, 140, 161, 198, 307, 309, 323, 434, 513, 546, 556, 564, 580, 652, 699, 786, 1041, 1109, 1186, 1255, 1286, 1297], "permittivity_that_each_adds": [0.96, 0.1, 0.06, 0.29, 0.4, 0.29, 0.25, 0.2, 0.15, 0.27, 0.21, 0.11, 0.02, 0.03, 0.01, 0.0, 0.01, 0.0, 0.07, 0.09, 0.03, 0.0, 0.06, 0.06, 0.02, 0.0, 0.04, 0.04, 0.06, 0.04], "other_optical_frequencies_cm-1": [29, 53, 72, 80, 102, 123, 137, 154, 213, 309, 313, 323, 435, 516, 546, 551, 566, 582, 655, 702, 791, 1044, 1114, 1197, 1260, 1301, 1342], "highest_polar_longitudinal_frequency_cm-1": 1348}, "ground_state": {"method": "r²SCAN", "program": "dft", "energy_above_hull_meV_per_atom": 14, "magnetic_order": "none"}, "notes_on_the_results": {"notes": ["Of the 3.86 that the ions add to the mean permittivity, 0.96 comes from the vibration at 32 cm⁻¹ (kinetic energy 71% O and 22% Ba) and 0.40 from that at 88 cm⁻¹ (64% Ba and 30% O). The polar vibrations' mean frequency, weighted by what each adds and taken over inverse squares, is 56 cm⁻¹.", "The lowest optical vibration's kinetic energy is 69% O and 31% S, and the highest one's 54% O and 46% S.", "The structure's symmetry forbids piezoelectricity.", "The remaining notes are on the crystal's structure and ground state.", "The crystal's relaxation moved far from the starting structure."]}, "run_times": {"this_property": ["r²SCAN DFPT Γ-point phonons, permittivity and Born charges with their ground state (20 atoms, 30 k-points, further k-points of its own for the field's response): 65 s on 16 vCPUs (AMD EPYC)."]}}